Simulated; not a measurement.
{"material": "I4/mcm W₂B(001) on I-4 Cu₂ZnSnS₄(100)", "family": "metals on semiconductors and insulators", "design": {"substrate": "Cu2ZnSnS4", "film": "W2B", "fit": 1}, "method": "One abrupt interface between two stoichiometric slabs in vacuum, at 0 K, with the film strained to the substrate. Indices are on the axes of each space group's standard setting. Each crystal was relaxed beforehand in r²SCAN+rVV10 in VASP. The learned potential PET-MAD ranked its faces and endings, and with D3 chose the arrangement, and but for magnetic metals and some other magnets set the film's thinning and inner displacements and each slab's far face, which DFT holds as they are. r²SCAN+rVV10 in our DFT code (PAW, 480 eV, dipole correction) relaxed up to 6 Å on each side of the interface, and the same atoms of each slab alone, for up to three pairs of endings. The values are those of the pair with the highest work of separation less the cost of its two cuts, which is the potential's less what the bare slabs gain in DFT. Band edges are those of the unstrained bulk crystals in HSE06, plus any spin–orbit shift from r²SCAN in VASP, lined up by the atoms' potentials in each slab's middle, and followed to the interface along any field there.", "check_against_measurements": {"summary": "The barriers were compared with published measurements on 249 pairs, whatever face was measured and with a pair's two barriers related by its measured gap, and were 0.45 eV off for electrons and 0.53 for holes (root mean square), with the largest misses on wide gaps. Their differences between two substrates under one metal beat predicting none, though for electrons only narrowly without the gaps of over 5 eV, but those between two metals on one substrate didn't: they were 0.44 eV off against 0.38, though 70% of those measured at 0.2 eV or more had the right sign. The works were compared with those of 62 pairs, mostly from liquid drops on ceramics or glass and then raised by 28% (the median by which the solid metals' calculated surface energies exceed their liquids' measured surface tensions), and were 0.76 J/m² too high on average, most of all on nitrides, SiC and diamond, and their differences were worse than predicting none (1.04 against 0.54 J/m²). The dipole is unchecked. Where two metals' barriers were calculated to differ by 0.65 eV or more, the measured difference was typically a third of that, so a ranking of metals is the calculation's, and may not hold in real contacts. The 25 electron barriers that were calculated at 0.6 eV or less, with 1.5 eV or more for holes, were 0.5 eV too low on average. About a fifth of the library was added after this comparison: most of its magnets, ordered alloys and semimetals, every crystal of over 24 atoms, and those with Pr, Nd or a noble gas. Eleven electron barriers with those metals, seven of them Cr's, were then 0.77 eV off, or 0.43 without Cr on BN, which was 2.2 eV too low. Three more were stopped unfinished.", "properties": {"electron barrier": {"bar": "missed, with an error in a change of substrate of 0.63 eV, against a bar of 0.40 and 1.31 for predicting no change", "least_change_taken_as_resolved": "0.65 eV"}, "hole barrier": {"bar": "missed, with an error in a change of substrate of 0.80 eV, against a bar of 0.40 and 1.71 for predicting no change", "least_change_taken_as_resolved": "0.8 eV"}}, "failed": {"a barrier's change between two metals on one substrate": "an error of 0.44 eV, against a bar of 0.40 and 0.38 for predicting no change", "work of separation": "an error in a change of 1.04 J/m², against a bar of 0.45 and 0.54 for predicting no change"}}, "warnings": ["Nothing tests how far the two crystals would react in time, or whether this interface could be grown. Other faces, endings or oxygen contents can give very different values."], "caution": "Some of these results are doubtful; see the notes after them.", "substrate": {"formula": "Cu2ZnSnS4", "space_group": "I-4", "lattice_lengths_A": [5.396, 5.396, 10.769], "face": "(100)", "cells_in_the_ending": 1, "outer_planes_before_relaxing": "S₂, Cu₂ZnSn at 1.4 Å, S₄ at 2.8 Å (the cut goes through a plane of S₄, and leaves it partly filled, with S₂)", "on_the_relaxed_bare_face": "each element's outermost atom lies at a depth of 0.0 Å for S, 1.1 Å for Sn, 1.4 Å for Zn and 1.6 Å for Cu", "hse06_gap_eV": 1.33, "r2scan_rvv10_gap_without_spin_orbit_coupling_eV": 0.49, "spin_orbit_coupling_included": true, "bare_ionisation_energy_eV": 5.68, "bare_electron_affinity_eV": 4.35}, "film": {"formula": "W2B", "space_group": "I4/mcm", "lattice_lengths_A": [5.542, 5.542, 4.753], "face": "(001)", "cells_in_the_ending": 1, "outer_planes_before_relaxing": "W₄, B₂ at 1.2 Å, W₄ at 2.4 Å", "on_the_relaxed_bare_face": "each element's outermost atom lies at a depth of 0.0 Å for W and 1.0 Å for B", "note": "The lattice lengths are the unstrained crystal's, and the bare levels the strained film's.", "bare_work_function_eV": 5.31}, "fit": "2 cells of W₂B(001) on 1 of Cu₂ZnSnS₄(100), with [010] along [010], in 58.1 Å² and 132 atoms; the film is strained by −2.6% and −2.8% in the plane and +2.5% along its normal", "values": {"electron_barrier_eV": 0.55, "hole_barrier_eV": 0.78, "work_of_separation_J_per_m2": 3.13, "shortest_distance_across_A": 2.47, "interface_dipole_eV": 0.41}, "standard_errors": {}, "definitions": {"electron_barrier_eV": "The substrate's conduction edge less the Fermi level.", "hole_barrier_eV": "The Fermi level less the substrate's valence edge.", "work_of_separation_J_per_m2": "The energy to part the interface into two relaxed slabs, with the film still strained.", "shortest_distance_across_A": "The shortest distance between an atom of the substrate and one of the film.", "interface_dipole_eV": "How far joining raises the film's levels against the substrate's, from where a common vacuum level puts them."}, "search": ["the learned potential PET-MAD, with D3's dispersion, relaxed 64 placings of 6 pairs of endings, and has a work of separation of 3.33 J/m² for this one", "Cu₂ZnSnS₄ ends, before relaxing and in one cell of its face, in S₂, Cu₂ZnSn at 1.4 Å, S₄ at 2.8 Å (the cut goes through a plane of S₄, and leaves it partly filled, with S₂)", "W₂B ends, before relaxing and in one cell of its face, in W₄, B₂ at 1.2 Å, W₄ at 2.4 Å"], "other_endings": ["in the same DFT with Cu₂ZnSnS₄ ending in another arrangement of the same planes, which ranks 0.23 J/m² behind: electron barrier 0.44 eV, hole barrier 0.89 eV, dipole −0.34 eV and work of separation 2.86 J/m², with a bare ionisation energy of 6.54 eV for Cu₂ZnSnS₄ and W–S nearest across (its joined cell's furthest atom, of Cu, moved 2.65 Å; less sure, for a rearranged joined cell)", "in the same DFT with W₂B ending in B, W₄ at 1.2 Å, B₂ at 2.4 Å (the cut goes through a plane of B₂, and leaves it partly filled, with B), which ranks 0.57 J/m² behind: electron barrier 0.55 eV, hole barrier 0.78 eV, dipole +0.22 eV and work of separation 2.55 J/m², with a bare work function of 5.13 eV for W₂B and B–Cu nearest across (its joined cell's furthest atom, of Cu, moved 1.54 Å; less sure, for a rearranged joined cell)"], "bonding": "shortest distance across 2.47 Å (W–S, the film's atom first); contacts within 1.17 times their covalent radii and 0.7 Å of both atoms' shortest: W–S 13.8 per nm² at 2.47–2.55 Å, W–Cu 12.0 per nm² at 2.68–2.89 Å, W–Sn 3.4 per nm² at 2.71–2.98 Å", "structure": {"cell_A": [[5.396, 0.0, 0.0], [0.0, 10.769, 0.0], [0.0, 0.0, 50.4]], "symbols": "S S Cu Cu Zn Sn S S S S Cu Cu Zn Sn S S S S Cu Cu Zn Sn S S S S Cu Cu Zn Sn S S S S Cu Cu Zn Sn S S S S Cu Cu Zn Sn S S S S Cu Cu Zn Sn S S S S Cu Cu Zn Sn S S S S Cu Cu Zn Sn S S B B W W W W B B W W W W B B W W W W B B W W W W B B W W W W B B W W W W B B W W W W B B W W W W B B W W W W B B W W W W", "substrate_atoms": 72, "positions_from_the_learned_potential_A": [[3.37, 6.27, 7.33], [1.84, 4.8, 7.23], [0.35, 10.39, 9.21], [2.26, 3.33, 8.82], [5.39, 5.52, 8.62], [2.12, 8.34, 8.44], [1.5, 1.41, 9.75], [4.07, 4.08, 9.9], [4.01, 9.3, 9.91], [1.25, 6.74, 10.12], [2.71, 5.37, 11.22], [5.34, 8.12, 11.37], [2.77, 10.75, 11.21], [0.04, 2.68, 11.3], [4.07, 6.67, 12.57], [1.29, 9.52, 12.58], [1.46, 4.08, 12.68], [4.01, 1.29, 12.7], [5.4, 0.0, 13.98], [2.7, 2.69, 13.98], [5.4, 5.38, 13.98], [2.7, 8.08, 13.98], [1.39, 1.3, 15.25], [3.97, 4.08, 15.28], [4.13, 9.47, 15.37], [1.31, 6.68, 15.4], [2.7, 5.38, 16.68], [5.4, 8.08, 16.68], [2.7, 0.0, 16.68], [5.4, 2.69, 16.68], [4.09, 6.68, 17.95], [1.27, 9.47, 17.98], [1.43, 4.08, 18.07], [4.0, 1.3, 18.1], [5.4, 0.0, 19.37], [2.7, 2.69, 19.37], [5.4, 5.38, 19.37], [2.7, 8.08, 19.37], [1.39, 1.3, 20.64], [3.97, 4.08, 20.68], [4.13, 9.47, 20.77], [1.31, 6.68, 20.8], [2.7, 5.38, 22.07], [5.4, 8.08, 22.07], [2.7, 0.0, 22.07], [5.4, 2.69, 22.07], [4.09, 6.68, 23.34], [1.27, 9.47, 23.38], [1.43, 4.08, 23.46], [4.0, 1.3, 23.5], [5.4, 0.0, 24.77], [2.7, 2.69, 24.77], [5.4, 5.38, 24.77], [2.7, 8.08, 24.77], [1.37, 1.3, 26.0], [3.96, 4.1, 26.07], [4.12, 9.48, 26.16], [1.3, 6.72, 26.2], [2.72, 5.44, 27.48], [0.07, 8.16, 27.5], [2.61, 10.75, 27.41], [5.33, 2.63, 27.46], [4.06, 6.85, 28.72], [1.29, 9.55, 28.94], [1.47, 3.97, 28.71], [3.94, 1.18, 28.88], [5.15, 10.65, 30.39], [2.06, 0.75, 30.74], [5.36, 5.33, 29.74], [3.29, 8.74, 30.32], [4.51, 3.41, 31.12], [1.85, 5.99, 31.18], [4.57, 8.69, 43.17], [1.87, 0.61, 43.17], [3.64, 10.46, 42.39], [0.1, 6.92, 42.39], [0.95, 9.62, 42.39], [2.8, 7.77, 42.39], [1.87, 0.61, 41.19], [4.57, 8.69, 41.19], [0.94, 7.76, 39.97], [2.8, 9.62, 39.97], [3.64, 6.93, 39.97], [0.1, 10.46, 39.97], [4.57, 8.69, 38.72], [1.87, 0.62, 38.73], [3.65, 10.48, 37.54], [0.09, 6.91, 37.55], [0.97, 9.61, 37.54], [2.77, 7.78, 37.55], [1.87, 0.6, 36.33], [4.57, 8.71, 36.41], [0.92, 7.82, 35.11], [2.83, 9.6, 35.09], [3.68, 6.96, 35.16], [0.1, 10.45, 35.06], [4.56, 8.72, 33.73], [1.88, 0.62, 33.89], [3.63, 10.5, 32.64], [0.14, 6.9, 32.79], [0.99, 9.72, 32.64], [2.73, 7.68, 32.76], [4.57, 3.31, 43.17], [1.87, 6.0, 43.17], [3.64, 5.08, 42.39], [0.1, 1.54, 42.39], [0.95, 4.23, 42.39], [2.8, 2.38, 42.39], [1.87, 6.0, 41.19], [4.57, 3.31, 41.19], [0.94, 2.38, 39.97], [2.8, 4.23, 39.97], [3.64, 1.54, 39.97], [0.1, 5.07, 39.97], [4.57, 3.31, 38.72], [1.87, 6.0, 38.73], [3.65, 5.09, 37.55], [0.09, 1.52, 37.54], [0.97, 4.22, 37.55], [2.78, 2.39, 37.54], [1.87, 6.02, 36.3], [4.57, 3.29, 36.36], [0.95, 2.37, 35.12], [2.79, 4.21, 35.16], [3.65, 1.51, 35.1], [0.07, 5.08, 35.16], [4.57, 3.29, 34.0], [1.87, 5.98, 34.09], [3.58, 5.06, 32.76], [0.17, 1.64, 32.62], [0.88, 4.27, 32.76], [2.84, 2.38, 32.72]], "relaxed_positions_A": [[3.37, 6.27, 7.33], [1.84, 4.8, 7.23], [0.35, 10.39, 9.21], [2.26, 3.33, 8.82], [5.39, 5.52, 8.62], [2.12, 8.34, 8.44], [1.5, 1.41, 9.75], [4.07, 4.08, 9.9], [4.01, 9.3, 9.91], [1.25, 6.74, 10.12], [2.71, 5.37, 11.22], [5.34, 8.12, 11.37], [2.77, 10.75, 11.21], [0.04, 2.68, 11.3], [4.07, 6.67, 12.57], [1.29, 9.52, 12.58], [1.46, 4.08, 12.68], [4.01, 1.29, 12.7], [5.4, 0.0, 13.98], [2.7, 2.69, 13.98], [5.4, 5.38, 13.98], [2.7, 8.08, 13.98], [1.39, 1.3, 15.25], [3.97, 4.08, 15.28], [4.13, 9.47, 15.37], [1.31, 6.68, 15.4], [2.7, 5.38, 16.68], [5.4, 8.08, 16.68], [2.7, 0.0, 16.68], [5.4, 2.69, 16.68], [4.09, 6.68, 17.95], [1.27, 9.47, 17.98], [1.43, 4.08, 18.07], [4.0, 1.3, 18.1], [5.4, 0.0, 19.37], [2.7, 2.69, 19.37], [5.4, 5.38, 19.37], [2.7, 8.08, 19.37], [1.39, 1.3, 20.64], [3.97, 4.08, 20.68], [4.13, 9.47, 20.77], [1.31, 6.68, 20.8], [2.7, 5.38, 22.07], [5.4, 8.08, 22.07], [2.7, 0.0, 22.07], [5.4, 2.69, 22.07], [4.09, 6.68, 23.34], [1.27, 9.47, 23.38], [1.43, 4.08, 23.46], [4.0, 1.3, 23.5], [5.4, 0.0, 24.77], [2.7, 2.69, 24.77], [5.4, 5.38, 24.77], [2.7, 8.08, 24.77], [1.39, 1.28, 26.0], [3.98, 4.07, 26.07], [4.14, 9.47, 26.16], [1.3, 6.72, 26.21], [2.7, 5.39, 27.44], [0.11, 8.17, 27.52], [2.64, 10.72, 27.43], [5.36, 2.6, 27.45], [4.05, 6.82, 28.68], [1.38, 9.52, 28.98], [1.54, 3.9, 28.73], [3.96, 1.18, 28.9], [5.14, 10.64, 30.42], [2.06, 0.7, 30.71], [5.44, 5.35, 29.59], [3.44, 8.69, 30.35], [4.49, 3.43, 31.13], [1.77, 6.02, 31.2], [4.54, 8.7, 43.23], [1.84, 0.62, 43.23], [3.61, 10.47, 42.45], [0.07, 6.93, 42.45], [0.91, 9.63, 42.45], [2.76, 7.78, 42.45], [1.84, 0.62, 41.25], [4.53, 8.7, 41.25], [0.91, 7.77, 40.03], [2.77, 9.63, 40.03], [3.6, 6.94, 40.03], [0.07, 10.47, 40.03], [4.53, 8.7, 38.78], [1.84, 0.62, 38.79], [3.61, 10.48, 37.59], [0.07, 6.92, 37.59], [0.92, 9.63, 37.58], [2.75, 7.78, 37.59], [1.84, 0.61, 36.35], [4.53, 8.72, 36.41], [0.87, 7.83, 35.13], [2.8, 9.6, 35.12], [3.63, 6.97, 35.16], [0.06, 10.45, 35.09], [4.53, 8.72, 33.75], [1.83, 0.63, 33.88], [3.61, 10.52, 32.7], [0.08, 6.92, 32.8], [0.96, 9.75, 32.65], [2.7, 7.68, 32.76], [4.54, 3.32, 43.23], [1.84, 6.01, 43.23], [3.61, 5.09, 42.45], [0.07, 1.55, 42.45], [0.91, 4.24, 42.45], [2.76, 2.39, 42.45], [1.84, 6.01, 41.25], [4.53, 3.32, 41.25], [0.91, 2.39, 40.03], [2.77, 4.24, 40.03], [3.6, 1.55, 40.03], [0.07, 5.08, 40.03], [4.53, 3.32, 38.78], [1.84, 6.01, 38.79], [3.61, 5.09, 37.57], [0.06, 1.54, 37.57], [0.91, 4.23, 37.57], [2.77, 2.39, 37.57], [1.83, 6.03, 36.32], [4.54, 3.3, 36.35], [0.91, 2.37, 35.12], [2.76, 4.23, 35.14], [3.61, 1.53, 35.11], [0.04, 5.08, 35.14], [4.53, 3.3, 33.96], [1.83, 6.01, 34.06], [3.53, 5.05, 32.76], [0.12, 1.65, 32.63], [0.85, 4.27, 32.75], [2.81, 2.36, 32.72]], "largest_force_eV_per_A": 0.044}, "notes_on_the_results": {"known_limit": "Against measurements of liquid metals on crystals with a gap, this method's works of separation did worse than predicting no change. They are those of ideal, clean faces, and can be many times the measured ones, above all on diamond, SiC and nitrides. Our DFT code often warns that a k-mesh, which is shifted off Γ, lacks the crystal's symmetry. For 107 bulk crystals with that warning, the HSE06 gaps were within 0.1 eV of VASP's. Its effect on the slabs is untested. ", "warnings": ["Cu₂ZnSnS₄'s bare levels, and so the dipole, are those of its partly filled plane, and may be far from a real surface's. So may the line-up, where the crystals hardly bond.", "The joined cell has rearranged, moving an atom of Cu in Cu₂ZnSnS₄ by 2.2 Å, and another search could end elsewhere.", "The crystals have begun to react or mix, and the values include that. These atoms have lost at least half of their shortest bonds to their own crystal, and are bonded to the other: 1 S of Cu₂ZnSnS₄ (from Cu to W) and 1 S of Cu₂ZnSnS₄ (from Sn to W)."]}, "run_times": ["structure search with the learned potential PET-MAD and D3 (132 atoms): 660 s on 16 vCPUs (AMD EPYC).", "r²SCAN+rVV10 potentials and edges of a bulk crystal in our DFT code (8 atoms): 14 s on 16 vCPUs (AMD EPYC).", "HSE06 band edges of a bulk crystal in our DFT code (8 atoms): 19 s on 16 vCPUs (AMD EPYC).", "r²SCAN+rVV10 relaxation of a slab in our DFT code, 7 runs (60 to 132 atoms): 101 to 648 s each on 16 vCPUs (AMD EPYC, Intel Xeon).", "r²SCAN+rVV10 single point of a slab in our DFT code, 3 runs (132 atoms): 206 to 286 s each on 60 vCPUs (Intel Xeon).", "r²SCAN+rVV10 single point of a slab in our DFT code, 4 runs (60 to 72 atoms): 57 to 172 s each on 16 vCPUs (Intel Xeon)."]}